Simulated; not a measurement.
{"property": "local vibrational modes of a defect", "host": "silicon", "formula": "Si", "defect": "N on a site of Si paired with an interstitial O", "symbol": "N_Si–O_i", "charge": "+1", "space_group_of_the_host": "Fd-3m", "series": ["Local modes of an interstitial O paired with another defect, in silicon", "Local modes of N_Si–O_i in silicon, by charge", "Local modes of N_Si–O_i(+1) across hosts"], "method": "Every value is calculated by DFT, and not measured, in the plane-wave PAW program VASP 6.6.1, and is in the meta-GGA r²SCAN unless it's under another method's name. The cell has 216 sites, on the lattice of r²SCAN in our DFT code, with one mean-value k-point, a cutoff of 500 eV and the PAW files N_GW_new, O_GW_new and Si. Its charge has a uniform background, and its forces no correction for that. Each run began with a rough one in PBEsol, from neutral atoms, whose mismatch in charge can set off a BRMIX warning there. The form and spin that it starts from were the lowest at this charge in HSE06, in a search of many sites, shapes and spins in our DFT code, on an earlier build, in which this charge is stable for some Fermi levels. That leaves out states whose carrier spreads into the host's bands. Such a search misses a lower form in about 4% of cases. r²SCAN relaxed that start, and moved each light atom (O#1 and N#2) by ±0.02 Å along three axes. The other force constants began as the perfect supercell's in r²SCAN, with guessed springs for new bonds. Those that a local mode needs were then calculated, by further moves along it, until at least 95% of it lay along calculated moves. That analysis is by our own code. To compare methods, r²SCAN, the screened hybrid HSE06 and the GGAs PBEsol and RPBE were each set to relax the defect in a cell of 64 sites with one k-point, and to move it there along the highest of those modes, up to three (only the highest of a degenerate set), allowing for a small change in their shape. All keep that one lattice. Each method's own would change its values. There is no dispersion term, spin–orbit coupling, temperature or zero-point expansion of the lattice.", "lab_check": "For modes of heavier atoms, r²SCAN passed a check against 45 measured lines in semiconductors, with none in an oxide. It found no mode for one. Its harmonic values of the rest were 2.0% off on average and 9% at worst, and its changes between defects in one host were 8% off, with the right sign in 269 of the 270 that were over 3%. HSE06 was about 2% off, and PBEsol and RPBE 3 to 4% too low. Over both H and heavier atoms, 45 isotope shifts were 4.6% off. Most of the measured lines were read in abstracts, reviews and tables, and no mode in a gap of the host's bands was among them.", "known_error": "In four defects in silicon, a 2×2×2 k-mesh changed the local modes in this cell by at most 1.3%. But it changed the two of H beside Pt by 6% and 25%, and H beside Ag didn't converge on it, so a defect with a deep level and a soft bond can be much further off. Harder PAW files at 950 eV changed 115 defects' modes by 0.5% on average and 7% at most. Moving every atom changed three defects' by at most 0.2%. A mode near a band's edge can count as local in one cell and not in another, and one can be missed if it's weakly localised, above all in a gap, or if it lies mostly on a displaced neighbour. Under 1,000 cm⁻¹ HSE06's values, which come from its forces, are now and then rough. ", "definitions": "A local mode here lies outside the perfect crystal's phonon bands (over 1% above their top, or in a gap and 2.5% clear of them), and has at least 30% of its kinetic energy on the light atoms and their neighbours. The defect's other atoms may have modes of their own, which are given apart, and only where they were calculated and lie over 2% above the bands. The point group is that of the atoms within about 3 Å of the defect, to 0.05 Å. Modes that it makes degenerate are given as one, at their mean, since the cell's shape and its k-points can split them, and can lower the point group too. Wavenumbers are harmonic unless they're called anharmonic, and are for each element's commonest isotope. Whether a mode shows in infrared absorption or Raman scattering isn't calculated. A light atom's force constants and own wavenumbers are with every other atom held, along its three principal axes, and aren't lines of a spectrum. Its quartiles are those of the wavenumbers among which its kinetic energy along that axis is shared once all atoms move. Inside the host's bands these are rough, since they rest mostly on the perfect crystal's force constants, and are no sharp lines. A small v is a vacancy.", "notes": ["In the search this charge was not stable in r²SCAN, so it may not occur in equilibrium."], "structure_in_r²SCAN": {"shape": "One O lies between the sites, with 2 Si at 1.61 to 1.65 Å. One N lies on a 4-fold site of Si, with 4 Si at 1.93 to 2.08 Å. Those two atoms are 2.66 Å apart. Of the host's other atoms, these have drawn apart: Si–Si from 2.36 to 3.17 Å.", "point_group": "Cs", "atoms_Å": {"O#1": "0.000 0.000 0.000", "N#2": "-1.883 -0.133 1.869", "Si#3": "-0.833 1.101 0.821", "Si#4": "1.109 -0.485 -1.120", "Si#5": "-3.023 0.976 3.009", "Si#6": "-0.614 -1.378 2.949", "Si#7": "-2.965 -1.378 0.598"}, "largest_force_left_eV/Å": 0.006}, "electrons_in_r²SCAN": {"net_spin_μB": 0, "least_gap_within_one_spin_at_the_k_point_eV": 0.76, "energies_of_other_net_spins_above_it_unrelaxed_with_64_sites_and_one_k_point_eV": {"2 μB": 0.87}}, "top_of_the_host's_phonon_bands_in_r²SCAN": "519 cm⁻¹, from the force constants of a perfect cell of 216 sites.", "local_modes": [{"r²SCAN_wavenumber_cm⁻¹": 1093, "degeneracy": 1, "lies": "110% above the host's phonon bands", "motion": "O#1 moves to and fro between Si#3 and Si#4, lengthening one distance as it shortens the other: an asymmetric stretch.", "shares_of_its_kinetic_energy": {"O#1": 0.8, "Si#3": 0.13, "Si#4": 0.07}, "moves_for_a_longest_of_1": {"O#1": "0.60 -0.54 -0.60", "N#2": "-0.04 0.00 0.04", "Si#3": "-0.16 0.22 0.16", "Si#4": "-0.15 0.06 0.15"}, "changes_of_bonds_with_those_moves": {"O#1–Si#3": 1.29, "O#1–Si#4": -1.18}, "direction_of_O#1's_move": "3° from a ⟨111⟩ direction", "isotopes_in_r²SCAN": [{"change": "¹⁸O in place of ¹⁶O at O#1", "wavenumber_cm⁻¹": 1043, "shift_cm⁻¹": -49.4}], "by_method_with_64_sites_and_one_k_point_cm⁻¹": {"r²SCAN": 1104, "HSE06": 1112, "PBEsol": 1057, "RPBE": 1058}, "methods'_range_as_%_of_their_mean": 5.1}, {"r²SCAN_wavenumber_cm⁻¹": 643, "degeneracy": 1, "lies": "24% above the host's phonon bands", "shares_of_its_kinetic_energy": {"Si#3": 0.39, "Si#4": 0.33, "N#2": 0.15, "O#1": 0.1}, "moves_for_a_longest_of_1": {"O#1": "-0.32 -0.46 0.34", "N#2": "0.60 -0.15 -0.60", "Si#3": "-0.52 0.69 0.50", "Si#4": "0.62 -0.24 -0.63", "Si#5": "-0.06 0.05 0.07", "Si#6": "-0.06 -0.02 0.10", "Si#7": "-0.10 -0.02 0.06"}, "changes_of_bonds_with_those_moves": {"O#1–Si#3": 0.98, "O#1–Si#4": 1.23, "N#2–Si#3": -0.68, "N#2–Si#5": 0.89, "N#2–Si#6": -0.12, "N#2–Si#7": -0.12}, "isotopes_in_r²SCAN": [{"change": "¹⁸O in place of ¹⁶O at O#1", "wavenumber_cm⁻¹": 640, "shift_cm⁻¹": -3.4}, {"change": "¹⁵N in place of ¹⁴N at N#2", "wavenumber_cm⁻¹": 641, "shift_cm⁻¹": -2.7}], "by_method_with_64_sites_and_one_k_point_cm⁻¹": {"r²SCAN": 645, "HSE06": 651, "PBEsol": 620, "RPBE": 619}, "methods'_range_as_%_of_their_mean": 5.0}, {"r²SCAN_wavenumber_cm⁻¹": 566, "degeneracy": 1, "lies": "9% above the host's phonon bands", "shares_of_its_kinetic_energy": {"N#2": 0.65, "Si#4": 0.11, "Si#3": 0.06, "Si#5": 0.06, "Si#6": 0.02, "Si#7": 0.02}, "moves_for_a_longest_of_1": {"O#1": "-0.03 -0.04 0.04", "N#2": "-0.70 -0.15 0.70", "Si#3": "-0.01 0.22 0.00", "Si#4": "0.20 -0.04 -0.21", "Si#5": "0.15 0.05 -0.15", "Si#6": "0.10 0.02 -0.09", "Si#7": "0.09 0.02 -0.10"}, "changes_of_bonds_with_those_moves": {"O#1–Si#3": 0.14, "O#1–Si#4": 0.33, "N#2–Si#3": 0.99, "N#2–Si#5": -0.88}, "direction_of_N#2's_move": "8° from a ⟨110⟩ direction", "isotopes_in_r²SCAN": [{"change": "¹⁵N in place of ¹⁴N at N#2", "wavenumber_cm⁻¹": 554, "shift_cm⁻¹": -12.6}], "by_method_with_64_sites_and_one_k_point_cm⁻¹": {"r²SCAN": 561, "HSE06": 572, "PBEsol": 549, "RPBE": 546}, "methods'_range_as_%_of_their_mean": 4.7}], "light_atoms_in_r²SCAN": [{"atom": "O#1", "neighbours_Å": {"Si#3": 1.606, "Si#4": 1.649}, "angle_between_them_°": 154, "principal_axes": [{"axis": "-0.60 0.53 0.60", "force_constant_eV/Å²": 56.7, "own_wavenumber_cm⁻¹": 981, "quartiles_cm⁻¹": [1090, 1090, 1090]}, {"axis": "-0.36 -0.85 0.39", "force_constant_eV/Å²": 4.7, "own_wavenumber_cm⁻¹": 283, "quartiles_cm⁻¹": [140, 220, 250]}, {"axis": "0.72 0.02 0.70", "force_constant_eV/Å²": 1.92, "own_wavenumber_cm⁻¹": 181, "quartiles_cm⁻¹": [80, 150, 230]}]}, {"atom": "N#2", "neighbours_Å": {"Si#3": 1.93, "Si#5": 1.957, "Si#6": 2.08, "Si#7": 2.082}, "principal_axes": [{"axis": "-0.71 -0.02 0.71", "force_constant_eV/Å²": 15.1, "own_wavenumber_cm⁻¹": 542, "quartiles_cm⁻¹": [570, 570, 570]}, {"axis": "-0.02 1.00 0.01", "force_constant_eV/Å²": 9.17, "own_wavenumber_cm⁻¹": 422, "quartiles_cm⁻¹": [340, 450, 510]}, {"axis": "-0.71 -0.01 -0.71", "force_constant_eV/Å²": 7.51, "own_wavenumber_cm⁻¹": 382, "quartiles_cm⁻¹": [330, 370, 440]}]}], "bonds_by_method_with_64_sites_and_one_k_point_Å": {"mean from O#1 to Si#3 and Si#4": {"r²SCAN": 1.625, "HSE06": 1.623, "PBEsol": 1.64, "RPBE": 1.642}, "mean from N#2 to Si#3 and Si#5": {"r²SCAN": 1.946, "HSE06": 1.946, "PBEsol": 1.947, "RPBE": 1.956}}, "host_crystal": {"primitive_cell_Å": ["0.0000 2.7221 -2.7221", "-2.7221 -2.7221 0.0000", "0.0000 2.7221 2.7221"], "supercell_matrices": {"216 sites": [[-3, -6, -3], [-3, 0, 3], [-3, 0, -3]], "64 sites": [[-2, -4, -2], [-2, 0, 2], [-2, 0, -2]]}}, "run_times": ["r²SCAN relaxation, force constants and local modes, in VASP, in the main cell (217 atoms): 8,247 s on 32 vCPUs (AMD EPYC).", "r²SCAN relaxation and displacements, in VASP, in the small cell (65 atoms): 425 s on 16 vCPUs (AMD EPYC).", "HSE06 relaxation and displacements, in VASP, in the small cell (65 atoms): 859 s on 16 vCPUs (AMD EPYC).", "PBEsol relaxation and displacements, in VASP, in the small cell (65 atoms): 340 s on 16 vCPUs (Intel Xeon).", "RPBE relaxation and displacements, in VASP, in the small cell (65 atoms): 261 s on 16 vCPUs (AMD EPYC).", "r²SCAN single point at another spin, in VASP, in the small cell (65 atoms): 89 s on 16 vCPUs (AMD EPYC)."]}